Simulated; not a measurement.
{"formula": "Co2PtSe4", "space_group": "Fd-3m", "property": "Bader charges", "method": {"name": "r²SCAN, with Bader's analysis of the density", "program": "our DFT code", "known_error": "In our tests on over 100 crystals, our DFT code's and VASP's mean charges of an element differed by 0.01 e in the median, and by about 0.3 e at most, in perchlorates, where our DFT code's match a calculation with all the electrons."}, "notes": ["A Bader charge is not an oxidation state: in a salt it's usually smaller, and in an alloy it also counts how the atoms share the space.", "Our own script averages the atoms' charges, and gives any maximum of the density on a bond between two like atoms of a non-metal or metalloid to those atoms.", "Electrons between the atoms, as in an electride, count as an atom's unless the density has a maximum there.", "The values leave out spin–orbit coupling."], "structure": {"origin_choice": 2, "cell": {"a": 10.036}, "sites": [["Co", "16c", 0, 0, 0], ["Pt", "8b", 0.375, 0.375, 0.375], ["Se", "32e", 0.2359, 0.2359, 0.2359]], "relaxed_in": "r²SCAN", "starting_structure": "a guess, made by putting other elements into a known structure and scaling its cell"}, "values": {"mean_charges_e": {"Co": 0.53, "Pt": -0.06, "Se": -0.25}, "mean_basin_volumes_Å3": {"Co": 10.4, "Pt": 23.4, "Se": 20.5}}, "ground_state": {"method": "r²SCAN", "program": "our DFT code", "energy_above_hull_meV_per_atom": 61, "magnetic_order": "none"}, "run_times": {"this_property": ["Our DFT code, r²SCAN single point with Bader charges (14 atoms, 7×7×7 k-mesh): 49 s on 4 vCPUs (Intel Xeon)."]}}